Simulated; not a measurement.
{"series": "Paramagnetic defects on a site of Zr in monoclinic ZrO₂, at the charge +3", "what_changes": "what is there (a small v is a vacancy)", "about": "These values are gathered from the members' own records, and the series may have further members that aren't given here. A pair of members is compared in the methods that have both. The methods disagree on it if two put it in opposite orders, each by more than any stated margin, and it's otherwise too close to tell if one is within that margin. Signs are counted likewise. A percentage is null where the mean size is within the margin. Agreement between methods doesn't show that they're right.", "quantities": [{"quantity": "the principal hyperfine coupling of ¹⁷O, for the shell and along the axis where it's largest in HSE06, in MHz", "methods_and_checks": ["These are calculated by DFT in VASP, in HSE06, a dielectric-dependent PBE0, r²SCAN and PBEsol, all at HSE06's static structure, with no spin–orbit coupling. Even in the hybrids, a small isotropic part can be off by tens of per cent or more for that reason, as each record's tests on radicals show. Each cell has one k-point. For the same spin density a coupling goes as 1/S. Against measured couplings, HSE06's median error in size was 7% for nuclei other than transition-metal guests' own, which passed our check, and 39% for those, which missed it: d³ and d⁵ ions were too small, and the d⁷ and d⁸ ions of Co, Ni and Cu too large."], "members": [{"member": "Ir_Zr, S = 2", "note": "another state is close; a small coupling of Zr is rough; the PAW file's error in its metal's a is large", "HSE06": -73.1, "DD-PBE0": -70.5, "r²SCAN": -78.2, "PBEsol": -49.4}, {"member": "Os_Zr, S = 1/2", "note": "a small coupling of Zr is rough; the PAW file's error in its metal's a is large", "HSE06": -45.5, "DD-PBE0": -43.3, "r²SCAN": -43.5, "PBEsol": -33.0}], "agreement": {"margin": 1.0, "all methods": {"on_each_member's_sign": {"agree": 2, "disagree": 0}, "on_each_pair's_order": {"agree": 1, "disagree": 0}}, "DD-PBE0 against HSE06": {"on_each_member's_sign": {"agree": 2, "disagree": 0}, "on_each_pair's_order": {"agree": 1, "disagree": 0}, "mean_difference": 2.4, "mean_absolute_difference_as_percent_of_the_mean_size": 4.0, "mean_absolute_difference_in_changes_between_members_as_percent_of_their_mean_size": 1.4}, "r²SCAN against HSE06": {"on_each_member's_sign": {"agree": 2, "disagree": 0}, "on_each_pair's_order": {"agree": 1, "disagree": 0}, "mean_difference": -1.55, "mean_absolute_difference_as_percent_of_the_mean_size": 6.0, "mean_absolute_difference_in_changes_between_members_as_percent_of_their_mean_size": 25.7}, "PBEsol against HSE06": {"on_each_member's_sign": {"agree": 2, "disagree": 0}, "on_each_pair's_order": {"agree": 1, "disagree": 0}, "mean_difference": 18.1, "mean_absolute_difference_as_percent_of_the_mean_size": 30.5, "mean_absolute_difference_in_changes_between_members_as_percent_of_their_mean_size": 40.6}}}, {"quantity": "the principal hyperfine coupling of ⁹¹Zr, for the shell and along the axis where it's largest in HSE06, in MHz", "methods_and_checks": ["These are calculated by DFT in VASP, in HSE06, a dielectric-dependent PBE0, r²SCAN and PBEsol, all at HSE06's static structure, with no spin–orbit coupling. Even in the hybrids, a small isotropic part can be off by tens of per cent or more for that reason, as each record's tests on radicals show. Each cell has one k-point. For the same spin density a coupling goes as 1/S. Against measured couplings, HSE06's median error in size was 7% for nuclei other than transition-metal guests' own, which passed our check, and 39% for those, which missed it: d³ and d⁵ ions were too small, and the d⁷ and d⁸ ions of Co, Ni and Cu too large."], "members": [{"member": "Ir_Zr, S = 2", "note": "another state is close; a small coupling of Zr is rough; the PAW file's error in its metal's a is large", "HSE06": -6.34, "DD-PBE0": -6.48, "r²SCAN": -6.14, "PBEsol": -6.88}, {"member": "Os_Zr, S = 1/2", "note": "a small coupling of Zr is rough; the PAW file's error in its metal's a is large", "HSE06": -16.1, "DD-PBE0": -16.3, "r²SCAN": -16.3, "PBEsol": -17.6}], "agreement": {"margin": 1.0, "all methods": {"on_each_member's_sign": {"agree": 2, "disagree": 0}, "on_each_pair's_order": {"agree": 1, "disagree": 0}}, "DD-PBE0 against HSE06": {"on_each_member's_sign": {"agree": 2, "disagree": 0}, "on_each_pair's_order": {"agree": 1, "disagree": 0}, "mean_difference": -0.17, "mean_absolute_difference_as_percent_of_the_mean_size": 1.5, "mean_absolute_difference_in_changes_between_members_as_percent_of_their_mean_size": 0.6}, "r²SCAN against HSE06": {"on_each_member's_sign": {"agree": 2, "disagree": 0}, "on_each_pair's_order": {"agree": 1, "disagree": 0}, "mean_difference": 0.0, "mean_absolute_difference_as_percent_of_the_mean_size": 1.8, "mean_absolute_difference_in_changes_between_members_as_percent_of_their_mean_size": 4.1}, "PBEsol against HSE06": {"on_each_member's_sign": {"agree": 2, "disagree": 0}, "on_each_pair's_order": {"agree": 1, "disagree": 0}, "mean_difference": -1.02, "mean_absolute_difference_as_percent_of_the_mean_size": 9.1, "mean_absolute_difference_in_changes_between_members_as_percent_of_their_mean_size": 9.8}}}]}